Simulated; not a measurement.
{"material": "Fm-3m LiBr(100) on I-4 ZnAl₂Se₄(100)", "family": "junctions of semiconductors and insulators", "design": {"substrate": "ZnAl2Se4", "film": "LiBr", "fit": 1}, "method": "One abrupt interface between two stoichiometric slabs in vacuum, at 0 K, with the film strained to the substrate. Indices are on the axes of each space group's standard setting. Each crystal was relaxed beforehand in r²SCAN+rVV10 in VASP. The learned potential PET-MAD ranked its faces and endings, and with D3 chose the arrangement, and but for magnetic metals and some other magnets set the film's thinning and inner displacements and each slab's far face, which DFT holds as they are. r²SCAN+rVV10 in our DFT code (PAW, 480 eV, dipole correction) relaxed up to 6 Å on each side of the interface, and the same atoms of each slab alone, for up to three pairs of endings. The values are those of the pair with the highest work of separation less the cost of its two cuts, which is the potential's less what the bare slabs gain in DFT. Band edges are those of the unstrained bulk crystals in HSE06, plus any spin–orbit shift from r²SCAN in VASP, lined up by the atoms' potentials in each slab's middle, and followed to the interface along any field there.", "check_against_measurements": {"summary": "The valence offsets were compared with published measurements on 103 pairs, whatever face was measured, and the conduction offsets on 40, many of them derived from measured gaps. They were 0.91 and 0.93 eV off (root mean square). Half of the valence offsets were within 0.38 eV, but 19 missed by over 1 eV, and the worst by 3.9 eV. Sorted afterwards, those with a face that is said to be made neutral by a partly filled plane, or with a warning of a field, did no better than predicting no change, and those with a gap of over 6 eV were about 1.2 eV off. The work and the dipole are unchecked. About a fifth of the library was added after this comparison: most of its magnets, ordered alloys and semimetals, every crystal of over 24 atoms, and those with Pr, Nd or a noble gas.", "properties": {"valence offset": {"bar": "missed, with a mean error in a change of 0.92 eV, against a bar of 0.35 and 1.76 for predicting no change", "least_change_taken_as_resolved": "0.95 eV"}, "conduction offset": {"bar": "missed, with a mean error in a change of 0.70 eV, against a bar of 0.35 and 1.42 for predicting no change", "least_change_taken_as_resolved": "0.95 eV"}}}, "known_limit": "Our DFT code often warns that a k-mesh, which is shifted off Γ, lacks the crystal's symmetry. For 107 bulk crystals with that warning, the HSE06 gaps were within 0.1 eV of VASP's. Its effect on the slabs is untested.", "warnings": ["Nothing tests how far the two crystals would react in time, or whether this interface could be grown. Other faces, endings or oxygen contents can give very different values."], "caution": "Some of these results are doubtful; see the notes after them.", "substrate": {"formula": "ZnAl2Se4", "space_group": "I-4", "lattice_lengths_A": [5.543, 5.543, 10.852], "face": "(100)", "cells_in_the_ending": 1, "outer_planes_before_relaxing": "Se₂, ZnAl₂ at 1.5 Å, Se₄ at 2.8 Å (the cut goes through a plane of Se₄, and leaves it partly filled, with Se₂)", "on_the_relaxed_bare_face": "each element's outermost atom lies at a depth of 0.0 Å for Se, 1.3 Å for Al and 1.8 Å for Zn", "hse06_gap_eV": 3.23, "r2scan_rvv10_gap_without_spin_orbit_coupling_eV": 2.89, "spin_orbit_coupling_included": true, "bare_ionisation_energy_eV": 7.28, "bare_electron_affinity_eV": 4.05}, "film": {"formula": "LiBr", "space_group": "Fm-3m", "lattice_lengths_A": [5.442, 5.442, 5.442], "face": "(100)", "cells_in_the_ending": 1, "outer_planes_before_relaxing": "LiBr, LiBr at 2.7 Å", "on_the_relaxed_bare_face": "each element's outermost atom lies at a depth of 0.0 Å for Br and 0.2 Å for Li", "note": "The lattice lengths are the unstrained crystal's, and the bare levels the strained film's.", "hse06_gap_eV": 6.13, "r2scan_rvv10_gap_without_spin_orbit_coupling_eV": 5.91, "spin_orbit_coupling_included": true, "bare_ionisation_energy_eV": 7.14, "bare_electron_affinity_eV": 1.01}, "fit": "4 cells of LiBr(100) on 1 of ZnAl₂Se₄(100), with [001] along [010], in 60.2 Å² and 105 atoms; the film is strained by +1.9% and −0.3% in the plane and −0.3% along its normal", "values": {"valence_offset_eV": 0.42, "conduction_offset_eV": 3.33, "work_of_separation_J_per_m2": 0.17, "shortest_distance_across_A": 2.84, "interface_dipole_eV": 0.29, "alignment": "staggered (type II), with the lower conduction edge in ZnAl₂Se₄ and the higher valence edge in LiBr"}, "standard_errors": {}, "definitions": {"valence_offset_eV": "The film's valence edge less the substrate's.", "conduction_offset_eV": "The film's conduction edge less the substrate's.", "work_of_separation_J_per_m2": "The energy to part the interface into two relaxed slabs, with the film still strained.", "shortest_distance_across_A": "The shortest distance between an atom of the substrate and one of the film.", "interface_dipole_eV": "How far joining raises the film's levels against the substrate's, from where a common vacuum level puts them."}, "search": ["the learned potential PET-MAD, with D3's dispersion, relaxed 32 placings, and has a work of separation of 0.18 J/m² for this one", "ZnAl₂Se₄ ends, before relaxing and in one cell of its face, in Se₂, ZnAl₂ at 1.5 Å, Se₄ at 2.8 Å (the cut goes through a plane of Se₄, and leaves it partly filled, with Se₂)", "LiBr ends, before relaxing and in one cell of its face, in LiBr, LiBr at 2.7 Å"], "other_endings": [], "bonding": "shortest distance across 2.84 Å (Li–Se, the film's atom first); contacts within 1.17 times their covalent radii and 0.7 Å of both atoms' shortest: Li–Se 1.7 per nm² at 2.84 Å", "structure": {"cell_A": [[5.543, 0.0, 0.0], [0.0, 10.852, 0.0], [0.0, 0.0, 51.84]], "symbols": "Se Se Zn Al Al Se Se Se Se Zn Al Al Se Se Se Se Zn Al Al Se Se Se Se Zn Al Al Se Se Se Se Zn Al Al Se Se Se Se Zn Al Al Se Se Se Se Zn Al Al Se Se Li Br Li Br Li Br Li Br Li Br Li Br Li Br Li Br Li Br Li Br Li Br Li Br Li Br Li Br Li Br Li Br Li Br Li Br Li Br Li Br Li Br Li Br Li Br Li Br Li Br Li Br Li Br Li Br", "substrate_atoms": 49, "positions_from_the_learned_potential_A": [[1.46, 1.28, 6.55], [4.11, 4.14, 6.66], [0.35, 0.46, 8.38], [5.17, 4.98, 8.48], [2.74, 2.65, 7.89], [4.13, 6.88, 9.44], [1.45, 9.42, 9.49], [1.42, 3.95, 9.56], [4.1, 1.47, 9.59], [2.76, 5.45, 10.94], [2.79, 10.84, 10.91], [0.01, 8.15, 10.92], [1.37, 1.41, 12.24], [4.23, 3.99, 12.29], [4.08, 9.42, 12.32], [1.4, 6.86, 12.38], [0.0, 0.0, 13.69], [5.54, 5.43, 13.69], [2.77, 2.71, 13.69], [4.14, 6.86, 15.0], [1.46, 9.42, 15.06], [1.31, 3.99, 15.1], [4.17, 1.43, 15.15], [2.77, 5.43, 16.46], [2.77, 0.0, 16.46], [0.0, 8.14, 16.46], [1.37, 1.43, 17.78], [4.23, 3.99, 17.83], [4.08, 9.42, 17.87], [1.4, 6.86, 17.92], [0.0, 0.0, 19.24], [0.0, 5.43, 19.24], [2.77, 2.71, 19.24], [4.14, 6.88, 20.53], [1.45, 9.41, 20.6], [1.32, 4.01, 20.65], [4.18, 1.42, 20.69], [2.77, 5.49, 21.97], [2.76, 10.83, 22.0], [5.53, 8.16, 22.0], [1.45, 1.47, 23.3], [4.11, 3.99, 23.36], [4.09, 9.41, 23.44], [1.4, 6.9, 23.51], [5.24, 0.43, 24.52], [0.34, 5.01, 24.45], [2.79, 2.66, 24.99], [1.39, 4.09, 26.23], [4.03, 1.23, 26.3], [4.22, 6.9, 45.06], [4.22, 9.61, 45.29], [4.24, 9.62, 42.59], [4.22, 6.9, 42.5], [1.45, 9.61, 39.83], [4.22, 9.61, 39.83], [4.22, 9.61, 37.12], [1.45, 9.61, 37.12], [1.45, 9.61, 34.41], [4.22, 9.61, 34.41], [4.22, 9.63, 31.63], [1.45, 9.6, 31.75], [1.51, 9.64, 29.19], [4.24, 9.55, 28.99], [4.22, 1.48, 45.06], [4.22, 4.19, 45.29], [4.24, 4.2, 42.59], [4.22, 1.47, 42.5], [1.45, 4.19, 39.83], [4.22, 4.19, 39.83], [4.22, 4.19, 37.12], [1.45, 4.19, 37.12], [1.45, 4.19, 34.41], [4.22, 4.19, 34.41], [4.22, 4.18, 31.62], [1.44, 4.2, 31.73], [1.46, 4.21, 29.13], [4.2, 4.23, 28.98], [1.45, 9.62, 45.06], [1.45, 1.48, 45.29], [1.47, 1.48, 42.59], [1.45, 9.61, 42.5], [4.22, 1.48, 39.83], [1.45, 1.48, 39.83], [1.45, 1.48, 37.12], [4.22, 1.48, 37.12], [4.22, 1.48, 34.41], [1.45, 1.48, 34.41], [1.47, 1.48, 31.63], [4.22, 1.48, 31.71], [4.3, 1.51, 29.02], [1.44, 1.46, 29.02], [1.45, 4.19, 45.06], [1.45, 6.9, 45.29], [1.47, 6.91, 42.59], [1.45, 4.19, 42.5], [4.22, 6.9, 39.83], [1.45, 6.9, 39.83], [1.45, 6.9, 37.12], [4.22, 6.9, 37.12], [4.22, 6.9, 34.41], [1.45, 6.9, 34.41], [1.44, 6.91, 31.61], [4.22, 6.89, 31.76], [4.21, 6.91, 29.21], [1.44, 6.92, 28.94]], "relaxed_positions_A": [[1.46, 1.28, 6.55], [4.11, 4.14, 6.66], [0.35, 0.46, 8.38], [5.17, 4.98, 8.48], [2.74, 2.65, 7.89], [4.13, 6.88, 9.44], [1.45, 9.42, 9.49], [1.42, 3.95, 9.56], [4.1, 1.47, 9.59], [2.76, 5.45, 10.94], [2.79, 10.84, 10.91], [0.01, 8.15, 10.92], [1.37, 1.41, 12.24], [4.23, 3.99, 12.29], [4.08, 9.42, 12.32], [1.4, 6.86, 12.38], [0.0, 0.0, 13.69], [5.54, 5.43, 13.69], [2.77, 2.71, 13.69], [4.14, 6.86, 15.0], [1.46, 9.42, 15.06], [1.31, 3.99, 15.1], [4.17, 1.43, 15.15], [2.77, 5.43, 16.46], [2.77, 0.0, 16.46], [0.0, 8.14, 16.46], [1.37, 1.43, 17.78], [4.23, 3.99, 17.83], [4.08, 9.42, 17.87], [1.4, 6.86, 17.92], [0.0, 0.0, 19.24], [0.0, 5.43, 19.24], [2.77, 2.71, 19.24], [4.14, 6.89, 20.52], [1.45, 9.4, 20.58], [1.32, 4.01, 20.64], [4.18, 1.42, 20.69], [2.78, 5.49, 21.97], [2.76, 10.82, 22.0], [5.53, 8.16, 22.0], [1.45, 1.49, 23.27], [4.11, 3.98, 23.34], [4.09, 9.41, 23.43], [1.4, 6.9, 23.5], [5.26, 0.45, 24.51], [0.33, 5.01, 24.44], [2.8, 2.65, 24.98], [1.4, 4.09, 26.21], [4.01, 1.2, 26.28], [4.22, 6.91, 45.09], [4.22, 9.62, 45.32], [4.24, 9.62, 42.62], [4.22, 6.9, 42.54], [1.45, 9.62, 39.87], [4.22, 9.62, 39.87], [4.22, 9.62, 37.15], [1.45, 9.62, 37.15], [1.45, 9.62, 34.44], [4.22, 9.62, 34.44], [4.23, 9.62, 31.68], [1.45, 9.61, 31.76], [1.49, 9.62, 29.2], [4.24, 9.56, 28.98], [4.22, 1.48, 45.09], [4.22, 4.19, 45.32], [4.24, 4.2, 42.62], [4.22, 1.48, 42.54], [1.45, 4.19, 39.87], [4.22, 4.19, 39.87], [4.22, 4.19, 37.15], [1.45, 4.19, 37.15], [1.45, 4.19, 34.44], [4.22, 4.19, 34.44], [4.22, 4.18, 31.68], [1.44, 4.2, 31.74], [1.44, 4.21, 29.17], [4.2, 4.24, 28.97], [1.45, 9.62, 45.09], [1.45, 1.48, 45.32], [1.47, 1.48, 42.62], [1.45, 9.61, 42.54], [4.22, 1.48, 39.87], [1.45, 1.48, 39.87], [1.45, 1.48, 37.15], [4.22, 1.48, 37.15], [4.22, 1.48, 34.44], [1.45, 1.48, 34.44], [1.46, 1.48, 31.68], [4.22, 1.48, 31.72], [4.29, 1.5, 29.09], [1.45, 1.46, 29.01], [1.45, 4.19, 45.09], [1.45, 6.9, 45.32], [1.47, 6.91, 42.62], [1.45, 4.19, 42.54], [4.22, 6.9, 39.87], [1.45, 6.9, 39.87], [1.45, 6.9, 37.15], [4.22, 6.9, 37.15], [4.22, 6.9, 34.44], [1.45, 6.9, 34.44], [1.44, 6.91, 31.68], [4.22, 6.9, 31.76], [4.21, 6.91, 29.22], [1.44, 6.93, 28.93]], "largest_force_eV_per_A": 0.042}, "notes_on_the_results": {"warnings": ["ZnAl₂Se₄'s bare levels, and so the dipole, are those of its partly filled plane, and may be far from a real surface's. So may the line-up, where the crystals hardly bond."]}, "run_times": ["structure search with the learned potential PET-MAD and D3 (105 atoms): 239 s on 16 vCPUs (AMD EPYC).", "r²SCAN+rVV10 potentials and edges of a bulk crystal in our DFT code, 2 runs (2 to 7 atoms): 5 to 7 s each on 16 vCPUs (AMD EPYC).", "HSE06 band edges of a bulk crystal in our DFT code, 2 runs (2 to 7 atoms): 5 to 12 s each on 16 vCPUs (AMD EPYC).", "r²SCAN+rVV10 relaxation of a slab in our DFT code, 3 runs (49 to 105 atoms): 38 to 112 s each on 16 vCPUs (AMD EPYC, Intel Xeon).", "r²SCAN+rVV10 single point of a slab in our DFT code, 3 runs (49 to 105 atoms): 13 to 73 s each on 16 vCPUs (AMD EPYC, Intel Xeon)."]}